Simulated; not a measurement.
{"series": "Wet etching by ClO⁻, as an oxidant, with 3 further water molecules: Si–H, with H or OH on the centre", "what_changes": "the number of OH groups on the centre", "about": "These values are gathered from the members' own records, and the series may have further members that aren't given here. A pair of members is compared in the methods that have both. The methods disagree on it if two put it in opposite orders, each by more than any stated margin, and it's otherwise too close to tell if one is within that margin. Signs are counted likewise. A percentage is null where the mean size is within the margin. Agreement between methods doesn't show that they're right.", "quantities": [{"quantity": "the free-energy barrier at 25 °C, in kJ/mol, as the largest rise from the separate reactants, their complex or an intermediate", "methods_and_checks": ["Each cluster is a free molecule, whose name gives the bond that breaks after a dash, or as atoms 1 and 2 of its SMILES, and one step's rate isn't a film's etch rate. The functionals' values are def2-TZVPD single points by PySCF 2.15.1, in SMD water unless another continuum is named, on B3LYP-D4's structures, which a learned potential proposed, and with B3LYP-D4's vibrations. Any CCSD(T) is Psi4 1.11's DLPNO, with MP2's correction to the basis limit and ωB97M-V's solvation. The separate reactants are the cluster alone, and the etchant with its waters, each at 1 mol/L but for water, which is pure. Every method's barrier is along the path whose top is the lowest found by ωB97M-V, though it may start from a minimum beside that path, and every method's highest free energy is on that same path, which needn't be the lowest by the other methods. These calculations missed their check against measurements. ωB97M-V's barriers are 13 kJ/mol (17%) off on average for molecules in water, and order 49 of 53 clearly different pairs rightly, but its differences are about as far off as the measured ones are large. Against films' etch rates it's 27 kJ/mol (30%) off for Si, Ge and their compounds, and 44 (54%) too low for metals' oxides. It orders only 24 of 35 clear pairs of films rightly, and wrongly makes nitride faster than silica in dilute HF, and Ge slower than Si in H₂O₂.", "The products' complex is the lowest oxidised form that was found, which may lie further steps beyond the last saddle.", "The search sought only the transfer of the oxidant's O, and not of its Cl, which may be much faster."], "members": [{"member": "SiH₃–H", "note": "Oxidation in several steps.", "ωB97M-V": 93.8, "PBE0-D3(BJ)": 75.2, "LC-ωPBE-D3(BJ)": 119.0, "CCSD(T)": 89.4, "ωB97M-V in C-PCM": 90.4}, {"member": "Si(OH)₃–H", "note": "Oxidation in several steps.", "ωB97M-V": 72.5, "PBE0-D3(BJ)": 57.2, "r²SCAN-D4": 30.8, "LC-ωPBE-D3(BJ)": 96.0, "CCSD(T)": 70.3, "ωB97M-V in C-PCM": 67.7}]}, {"quantity": "the path's highest free energy above the separate reactants at 25 °C, in kJ/mol", "methods_and_checks": ["Each cluster is a free molecule, whose name gives the bond that breaks after a dash, or as atoms 1 and 2 of its SMILES, and one step's rate isn't a film's etch rate. The functionals' values are def2-TZVPD single points by PySCF 2.15.1, in SMD water unless another continuum is named, on B3LYP-D4's structures, which a learned potential proposed, and with B3LYP-D4's vibrations. Any CCSD(T) is Psi4 1.11's DLPNO, with MP2's correction to the basis limit and ωB97M-V's solvation. The separate reactants are the cluster alone, and the etchant with its waters, each at 1 mol/L but for water, which is pure. Every method's barrier is along the path whose top is the lowest found by ωB97M-V, though it may start from a minimum beside that path, and every method's highest free energy is on that same path, which needn't be the lowest by the other methods. These calculations missed their check against measurements. ωB97M-V's barriers are 13 kJ/mol (17%) off on average for molecules in water, and order 49 of 53 clearly different pairs rightly, but its differences are about as far off as the measured ones are large. Against films' etch rates it's 27 kJ/mol (30%) off for Si, Ge and their compounds, and 44 (54%) too low for metals' oxides. It orders only 24 of 35 clear pairs of films rightly, and wrongly makes nitride faster than silica in dilute HF, and Ge slower than Si in H₂O₂.", "The products' complex is the lowest oxidised form that was found, which may lie further steps beyond the last saddle.", "The search sought only the transfer of the oxidant's O, and not of its Cl, which may be much faster."], "members": [{"member": "SiH₃–H", "ωB97M-V": 93.8, "PBE0-D3(BJ)": 75.2, "LC-ωPBE-D3(BJ)": 119.0, "CCSD(T)": 89.4, "ωB97M-V in C-PCM": 90.4}, {"member": "Si(OH)₃–H", "ωB97M-V": 72.5, "PBE0-D3(BJ)": 57.2, "r²SCAN-D4": 29.6, "LC-ωPBE-D3(BJ)": 96.0, "CCSD(T)": 70.3, "ωB97M-V in C-PCM": 67.7}]}]}